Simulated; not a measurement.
{"formula": "Ac2VN3", "space_group": "C2/c", "property": "Bader charges", "method": {"name": "r²SCAN, with Bader's analysis of the density", "program": "our DFT code", "known_error": "In our tests on over 100 crystals, our DFT code's and VASP's mean charges of an element differed by 0.01 e in the median, and by about 0.3 e at most, in perchlorates, where our DFT code's match a calculation with all the electrons."}, "notes": ["Sites are numbered by element in the order of the structure's list, and are given only where an element's atoms differ by 0.05 e or more.", "A Bader charge is not an oxidation state: in a salt it's usually smaller, and in an alloy it also counts how the atoms share the space.", "Our own script averages the atoms' charges, and gives any maximum of the density on a bond between two like atoms of a non-metal or metalloid to those atoms.", "Electrons between the atoms, as in an electride, count as an atom's unless the density has a maximum there.", "The values leave out spin–orbit coupling.", "The remaining notes are on the crystal's structure and ground state.", "r²SCAN can give a metal moments that are too large, or that the real one lacks, and can choose the wrong order."], "caution": "The crystal's structure or ground state is in some doubt; see the notes after the results.", "values": {"mean_charges_e": {"Ac": 1.8, "V": 1.62, "N": -1.74}, "charges_of_unlike_sites_e": {"N1": -1.76, "N2": -1.67, "N3": -1.79, "N4": -1.73}, "mean_basin_volumes_Å3": {"Ac": 22.9, "V": 9.2, "N": 15.1}}, "structure": {"cell": {"a": 5.624, "b": 11.4, "c": 12.546, "beta": 93.23}, "sites": [["Ac", "8f", 0.2261, 0.198, 0.3503], ["Ac", "8f", 0.236, 0.1092, 0.9285], ["V", "8f", 0.2203, 0.4965, 0.3271], ["N", "4e", 0, 0.3861, 0.25], ["N", "4e", 0, 0.994, 0.25], ["N", "8f", 0.1983, 0.341, 0.8632], ["N", "8f", 0.2369, 0.0885, 0.5477]], "relaxed_in": "r²SCAN", "starting_structure": "a guess, made by putting other elements into another crystal's structure, and relaxing or resizing it with learned potentials"}, "ground_state": {"method": "r²SCAN", "program": "our DFT code", "energy_above_hull_meV_per_atom": 0, "magnetic_order": "ferromagnetic", "kind_of_order_is_decided_in_this_method": false}, "notes_on_the_results": {"notes": ["The remaining notes are on the crystal's structure and ground state.", "The magnetic order is undecided, since the lowest states are too close to rank with confidence."]}, "run_times": {"this_property": ["Our DFT code, r²SCAN single point with Bader charges (24 atoms, 240 k-points, spin-polarised): 3.6 min on 16 vCPUs (Intel Xeon)."]}}